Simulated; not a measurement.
{"material": "Fm-3m NiSi₂(110) on Cmcm AgCuS(010)", "family": "metals on semiconductors and insulators", "design": {"substrate": "AgCuS", "film": "NiSi2", "fit": 1}, "method": "One abrupt interface between two stoichiometric slabs in vacuum, at 0 K, with the film strained to the substrate. Indices are on the axes of each space group's standard setting. Each crystal was relaxed beforehand in r²SCAN+rVV10 in VASP. The learned potential PET-MAD ranked its faces and endings, and with D3 chose the arrangement, and but for magnetic metals and some other magnets set the film's thinning and inner displacements and each slab's far face, which DFT holds as they are. r²SCAN+rVV10 in our DFT code (PAW, 480 eV, dipole correction) relaxed up to 6 Å on each side of the interface, and the same atoms of each slab alone, for up to three pairs of endings. The values are those of the pair with the highest work of separation less the cost of its two cuts, which is the potential's less what the bare slabs gain in DFT. Band edges are those of the unstrained bulk crystals in HSE06, plus any spin–orbit shift from r²SCAN in VASP, lined up by the atoms' potentials in each slab's middle, and followed to the interface along any field there.", "check_against_measurements": {"summary": "The barriers were compared with published measurements on 249 pairs, whatever face was measured and with a pair's two barriers related by its measured gap, and were 0.45 eV off for electrons and 0.53 for holes (root mean square), with the largest misses on wide gaps. Their differences between two substrates under one metal beat predicting none, though for electrons only narrowly without the gaps of over 5 eV, but those between two metals on one substrate didn't: they were 0.44 eV off against 0.38, though 70% of those measured at 0.2 eV or more had the right sign. The works were compared with those of 62 pairs, mostly from liquid drops on ceramics or glass and then raised by 28% (the median by which the solid metals' calculated surface energies exceed their liquids' measured surface tensions), and were 0.76 J/m² too high on average, most of all on nitrides, SiC and diamond, and their differences were worse than predicting none (1.04 against 0.54 J/m²). The dipole is unchecked. Where two metals' barriers were calculated to differ by 0.65 eV or more, the measured difference was typically a third of that, so a ranking of metals is the calculation's, and may not hold in real contacts. The 25 electron barriers that were calculated at 0.6 eV or less, with 1.5 eV or more for holes, were 0.5 eV too low on average. About a fifth of the library was added after this comparison: most of its magnets, ordered alloys and semimetals, every crystal of over 24 atoms, and those with Pr, Nd or a noble gas. Eleven electron barriers with those metals, seven of them Cr's, were then 0.77 eV off, or 0.43 without Cr on BN, which was 2.2 eV too low. Three more were stopped unfinished.", "properties": {"electron barrier": {"bar": "missed, with an error in a change of substrate of 0.63 eV, against a bar of 0.40 and 1.31 for predicting no change", "least_change_taken_as_resolved": "0.65 eV"}, "hole barrier": {"bar": "missed, with an error in a change of substrate of 0.80 eV, against a bar of 0.40 and 1.71 for predicting no change", "least_change_taken_as_resolved": "0.8 eV"}}, "failed": {"a barrier's change between two metals on one substrate": "an error of 0.44 eV, against a bar of 0.40 and 0.38 for predicting no change", "work of separation": "an error in a change of 1.04 J/m², against a bar of 0.45 and 0.54 for predicting no change"}}, "known_limit": "Against measurements of liquid metals on crystals with a gap, this method's works of separation did worse than predicting no change. They are those of ideal, clean faces, and can be many times the measured ones, above all on diamond, SiC and nitrides.", "warnings": ["Nothing tests how far the two crystals would react in time, or whether this interface could be grown. Other faces, endings or oxygen contents can give very different values."], "caution": "Some of these results are doubtful; see the notes after them.", "substrate": {"formula": "AgCuS", "space_group": "Cmcm", "lattice_lengths_A": [3.934, 6.718, 8.112], "face": "(010)", "cells_in_the_ending": 1, "outer_planes_before_relaxing": "S, Ag₂Cu at 1.3 Å, Cu at 1.6 Å, S at 2.7 Å", "on_the_relaxed_bare_face": "each element's outermost atom lies at a depth of 0.0 Å for S, 1.0 Å for Cu and 1.4 Å for Ag", "hse06_gap_eV": 1.13, "r2scan_rvv10_gap_without_spin_orbit_coupling_eV": 0.47, "spin_orbit_coupling_included": true, "bare_ionisation_energy_eV": 5.72, "bare_electron_affinity_eV": 4.59}, "film": {"formula": "NiSi2", "space_group": "Fm-3m", "lattice_lengths_A": [5.375, 5.375, 5.375], "face": "(110)", "cells_in_the_ending": 1, "outer_planes_before_relaxing": "NiSi₂, NiSi₂ at 1.9 Å", "on_the_relaxed_bare_face": "each element's outermost atom lies at a depth of 0.0 Å for Si and 0.1 Å for Ni", "note": "The lattice lengths are the unstrained crystal's, and the bare levels the strained film's.", "bare_work_function_eV": 4.8}, "fit": "3 cells of NiSi₂(110) on 2 of AgCuS(010), with [1-10] along [100], in 63.8 Å² and 147 atoms; the film is strained by +3.5% and +0.6% in the plane and −1.1% along its normal", "values": {"electron_barrier_eV": 0.61, "hole_barrier_eV": 0.52, "work_of_separation_J_per_m2": 1.43, "shortest_distance_across_A": 2.17, "interface_dipole_eV": -0.4}, "standard_errors": {"electron_barrier_eV": 0.2, "hole_barrier_eV": 0.2, "interface_dipole_eV": 0.2}, "definitions": {"electron_barrier_eV": "The substrate's conduction edge less the Fermi level.", "hole_barrier_eV": "The Fermi level less the substrate's valence edge.", "work_of_separation_J_per_m2": "The energy to part the interface into two relaxed slabs, with the film still strained.", "shortest_distance_across_A": "The shortest distance between an atom of the substrate and one of the film.", "interface_dipole_eV": "How far joining raises the film's levels against the substrate's, from where a common vacuum level puts them.", "standard_errors": "Rough allowances for tied endings, a field in a slab, charge in r²SCAN's bands or a semimetal's gap on the k-mesh. They aren't statistical, and leave out the method's own error."}, "search": ["the learned potential PET-MAD, with D3's dispersion, relaxed 32 placings, and has a work of separation of 1.63 J/m² for this one", "AgCuS ends, before relaxing and in one cell of its face, in S, Ag₂Cu at 1.3 Å, Cu at 1.6 Å, S at 2.7 Å", "NiSi₂ ends, before relaxing and in one cell of its face, in NiSi₂, NiSi₂ at 1.9 Å"], "other_endings": [], "bonding": "shortest distance across 2.17 Å (Si–S, the film's atom first); contacts within 1.17 times their covalent radii and 0.7 Å of both atoms' shortest: Si–S 3.1 per nm² at 2.17–2.26 Å, Si–Cu 6.3 per nm² at 2.25–2.58 Å, Ni–S 1.6 per nm² at 2.41 Å, Si–Ag 4.7 per nm² at 2.47–2.88 Å, Ni–Ag 6.3 per nm² at 2.61–2.83 Å, Ni–Cu 1.6 per nm² at 2.77 Å", "structure": {"cell_A": [[3.934, 0.0, 0.0], [0.0, 16.225, 0.0], [0.0, 0.0, 50.4]], "symbols": "S Cu Ag Ag Cu S S Cu Ag Ag Cu S S Cu Ag Ag Cu S S Cu Ag Ag Cu S S Cu Ag Ag Cu S S Cu Ag Ag Cu S S Cu Ag Ag Cu S S Cu Ag Ag Cu S S Cu Ag Ag Cu S S Cu Ag Ag Cu S S Cu Ag Ag Cu S S Cu Ag Ag Cu S S Cu Ag Ag Cu S S Cu Ag Ag Cu S Ni Si Si Ni Si Si Ni Si Si Ni Si Si Ni Si Si Ni Si Si Ni Si Si Ni Si Si Ni Si Si Ni Si Si Ni Si Si Ni Si Si Ni Si Si Ni Si Si Ni Si Si Ni Si Si Ni Si Si Ni Si Si Ni Si Si Ni Si Si Ni Si Si", "substrate_atoms": 84, "positions_from_the_learned_potential_A": [[0.01, 6.08, 7.57], [1.98, 6.08, 8.63], [0.01, 4.11, 8.99], [0.01, 16.16, 8.99], [1.97, 2.01, 9.52], [0.0, 2.03, 10.28], [1.97, 6.08, 10.97], [0.01, 6.08, 12.05], [1.97, 4.08, 12.37], [1.97, 16.19, 12.39], [3.93, 2.02, 12.6], [1.97, 2.03, 13.69], [3.93, 6.08, 14.33], [1.97, 6.08, 15.41], [0.0, 4.06, 15.69], [0.0, 0.0, 15.69], [1.97, 2.03, 15.97], [0.0, 2.03, 17.05], [1.97, 6.08, 17.69], [0.0, 6.08, 18.77], [1.97, 4.06, 19.05], [1.97, 0.0, 19.05], [0.0, 2.03, 19.33], [1.97, 2.03, 20.41], [0.0, 6.08, 21.05], [1.97, 6.08, 22.13], [0.0, 4.06, 22.41], [0.0, 0.0, 22.41], [1.97, 2.03, 22.68], [0.0, 2.03, 23.77], [1.97, 6.08, 24.41], [3.9, 6.19, 25.46], [1.86, 4.3, 26.21], [1.87, 0.38, 25.11], [3.73, 2.16, 26.08], [1.75, 2.04, 27.2], [0.47, 6.51, 27.66], [0.53, 7.04, 29.79], [2.43, 5.48, 29.08], [3.5, 0.23, 29.49], [1.54, 1.95, 29.65], [3.45, 3.26, 29.78], [0.01, 14.19, 7.57], [1.98, 14.19, 8.63], [0.01, 12.23, 8.99], [0.01, 8.04, 8.99], [1.97, 10.12, 9.52], [0.0, 10.14, 10.28], [1.97, 14.2, 10.97], [0.01, 14.19, 12.05], [1.97, 12.19, 12.37], [1.97, 8.08, 12.39], [3.93, 10.14, 12.6], [1.97, 10.14, 13.69], [3.93, 14.2, 14.33], [1.97, 14.2, 15.41], [0.0, 12.17, 15.69], [0.0, 8.11, 15.69], [1.97, 10.14, 15.97], [0.0, 10.14, 17.05], [1.97, 14.2, 17.69], [0.0, 14.2, 18.77], [1.97, 12.17, 19.05], [1.97, 8.11, 19.05], [0.0, 10.14, 19.33], [1.97, 10.14, 20.41], [0.0, 14.2, 21.05], [1.97, 14.2, 22.13], [0.0, 12.17, 22.41], [0.0, 8.11, 22.41], [1.97, 10.14, 22.68], [0.0, 10.14, 23.77], [1.97, 14.2, 24.41], [0.04, 14.46, 25.4], [2.09, 12.31, 25.91], [2.04, 8.15, 25.86], [0.17, 10.21, 26.04], [2.14, 10.25, 27.18], [3.45, 14.8, 27.55], [1.47, 15.91, 27.67], [2.25, 13.93, 29.63], [2.53, 8.6, 29.3], [2.32, 11.12, 29.33], [0.35, 12.1, 29.71], [2.79, 4.55, 42.72], [0.82, 3.15, 42.83], [0.82, 0.55, 42.83], [0.82, 1.85, 40.81], [2.79, 0.54, 40.96], [2.79, 3.16, 40.96], [2.78, 4.55, 39.05], [0.82, 3.25, 39.03], [0.82, 0.45, 39.03], [0.82, 1.84, 37.18], [2.78, 0.52, 37.18], [2.79, 3.17, 37.18], [2.77, 4.56, 35.33], [0.8, 3.25, 35.33], [0.84, 0.45, 35.31], [0.82, 1.88, 33.48], [2.81, 0.57, 33.48], [2.81, 3.17, 33.5], [2.69, 4.53, 31.66], [0.75, 3.26, 31.66], [1.01, 0.51, 31.55], [2.79, 15.37, 42.72], [0.82, 13.96, 42.83], [0.82, 11.37, 42.83], [0.82, 12.66, 40.81], [2.79, 11.35, 40.96], [2.79, 13.97, 40.96], [2.78, 15.37, 39.05], [0.82, 14.06, 39.03], [0.82, 11.26, 39.03], [0.82, 12.66, 37.18], [2.78, 11.34, 37.18], [2.79, 13.98, 37.18], [2.8, 15.36, 35.33], [0.83, 14.03, 35.3], [0.81, 11.26, 35.3], [0.84, 12.62, 33.42], [2.79, 11.31, 33.39], [2.81, 13.94, 33.48], [2.92, 15.39, 31.78], [0.93, 14.21, 31.72], [0.73, 11.11, 31.61], [2.79, 9.96, 42.72], [0.82, 8.56, 42.83], [0.82, 5.96, 42.83], [0.82, 7.26, 40.81], [2.79, 5.95, 40.96], [2.79, 8.57, 40.96], [2.78, 9.96, 39.05], [0.82, 8.65, 39.03], [0.82, 5.86, 39.03], [0.82, 7.25, 37.18], [2.78, 5.93, 37.18], [2.79, 8.58, 37.18], [2.78, 9.96, 35.31], [0.81, 8.64, 35.31], [0.81, 5.86, 35.34], [0.79, 7.23, 33.5], [2.75, 5.93, 33.44], [2.75, 8.53, 33.44], [2.68, 9.85, 31.66], [0.71, 8.57, 31.49], [0.77, 5.83, 31.66]], "relaxed_positions_A": [[0.01, 6.08, 7.57], [1.98, 6.08, 8.63], [0.01, 4.11, 8.99], [0.01, 16.16, 8.99], [1.97, 2.01, 9.52], [0.0, 2.03, 10.28], [1.97, 6.08, 10.97], [0.01, 6.08, 12.05], [1.97, 4.08, 12.37], [1.97, 16.19, 12.39], [3.93, 2.02, 12.6], [1.97, 2.03, 13.69], [3.93, 6.08, 14.33], [1.97, 6.08, 15.41], [0.0, 4.06, 15.69], [0.0, 0.0, 15.69], [1.97, 2.03, 15.97], [0.0, 2.03, 17.05], [1.97, 6.08, 17.69], [0.0, 6.08, 18.77], [1.97, 4.06, 19.05], [1.97, 0.0, 19.05], [0.0, 2.03, 19.33], [1.97, 2.03, 20.41], [0.0, 6.08, 21.05], [1.97, 6.08, 22.13], [0.0, 4.06, 22.41], [0.0, 0.0, 22.41], [1.97, 2.03, 22.68], [0.0, 2.03, 23.77], [1.97, 6.08, 24.41], [3.9, 6.19, 25.46], [1.87, 4.32, 26.23], [1.88, 0.36, 25.07], [3.7, 2.2, 26.08], [1.73, 2.01, 27.16], [0.48, 6.57, 27.67], [0.51, 7.04, 29.81], [2.42, 5.46, 29.04], [3.5, 0.23, 29.5], [1.54, 1.98, 29.58], [3.46, 3.27, 29.78], [0.01, 14.19, 7.57], [1.98, 14.19, 8.63], [0.01, 12.23, 8.99], [0.01, 8.04, 8.99], [1.97, 10.12, 9.52], [0.0, 10.14, 10.28], [1.97, 14.2, 10.97], [0.01, 14.19, 12.05], [1.97, 12.19, 12.37], [1.97, 8.08, 12.39], [3.93, 10.14, 12.6], [1.97, 10.14, 13.69], [3.93, 14.2, 14.33], [1.97, 14.2, 15.41], [0.0, 12.17, 15.69], [0.0, 8.11, 15.69], [1.97, 10.14, 15.97], [0.0, 10.14, 17.05], [1.97, 14.2, 17.69], [0.0, 14.2, 18.77], [1.97, 12.17, 19.05], [1.97, 8.11, 19.05], [0.0, 10.14, 19.33], [1.97, 10.14, 20.41], [0.0, 14.2, 21.05], [1.97, 14.2, 22.13], [0.0, 12.17, 22.41], [0.0, 8.11, 22.41], [1.97, 10.14, 22.68], [0.0, 10.14, 23.77], [1.97, 14.2, 24.41], [0.04, 14.44, 25.42], [2.09, 12.33, 25.93], [2.04, 8.14, 25.85], [0.16, 10.22, 26.03], [2.14, 10.24, 27.14], [3.48, 14.8, 27.57], [1.49, 15.89, 27.66], [2.23, 13.92, 29.65], [2.51, 8.59, 29.3], [2.33, 11.12, 29.26], [0.36, 12.04, 29.71], [2.8, 4.54, 42.79], [0.83, 3.13, 42.9], [0.83, 0.53, 42.9], [0.83, 1.83, 40.88], [2.8, 0.52, 41.03], [2.8, 3.14, 41.03], [2.79, 4.53, 39.12], [0.83, 3.23, 39.1], [0.83, 0.43, 39.1], [0.83, 1.83, 37.25], [2.79, 0.5, 37.25], [2.79, 3.15, 37.25], [2.77, 4.54, 35.39], [0.8, 3.22, 35.38], [0.83, 0.45, 35.36], [0.81, 1.86, 33.52], [2.8, 0.55, 33.52], [2.8, 3.16, 33.52], [2.68, 4.51, 31.69], [0.75, 3.24, 31.69], [1.04, 0.52, 31.53], [2.8, 15.35, 42.79], [0.83, 13.95, 42.9], [0.83, 11.35, 42.9], [0.83, 12.65, 40.88], [2.8, 11.34, 41.03], [2.8, 13.96, 41.03], [2.79, 15.35, 39.12], [0.83, 14.04, 39.1], [0.83, 11.25, 39.1], [0.83, 12.64, 37.25], [2.79, 11.32, 37.25], [2.79, 13.97, 37.25], [2.79, 15.34, 35.39], [0.83, 14.0, 35.35], [0.82, 11.27, 35.35], [0.85, 12.61, 33.46], [2.79, 11.3, 33.43], [2.83, 13.93, 33.52], [2.95, 15.39, 31.81], [0.96, 14.21, 31.74], [0.72, 11.1, 31.63], [2.8, 9.95, 42.79], [0.83, 8.54, 42.9], [0.83, 5.94, 42.9], [0.83, 7.24, 40.88], [2.8, 5.93, 41.03], [2.8, 8.55, 41.03], [2.79, 9.94, 39.12], [0.83, 8.64, 39.1], [0.83, 5.84, 39.1], [0.83, 7.24, 37.25], [2.79, 5.91, 37.25], [2.79, 8.56, 37.25], [2.79, 9.95, 35.37], [0.82, 8.61, 35.36], [0.8, 5.85, 35.38], [0.78, 7.22, 33.55], [2.74, 5.91, 33.47], [2.74, 8.52, 33.49], [2.66, 9.85, 31.7], [0.7, 8.56, 31.54], [0.75, 5.82, 31.68]], "largest_force_eV_per_A": 0.016}, "notes_on_the_results": {"warnings": ["The Fermi level has reached r²SCAN's own valence band, whose carriers hold it back, so the barriers are less sure. The edges are read just behind the relaxed atoms.", "The joined cell has rearranged, moving an atom of Ag in AgCuS by 2.5 Å, and another search could end elsewhere.", "The crystals have begun to react or mix, and the values include that. These atoms have lost at least half of their shortest bonds to their own crystal, and are bonded to the other: 1 Cu of AgCuS (from S to Si) and 1 Ag of AgCuS (from S to Ni)."]}, "run_times": ["structure search with the learned potential PET-MAD and D3 (147 atoms): 381 s on 16 vCPUs (AMD EPYC).", "r²SCAN+rVV10 potentials and edges of a bulk crystal in our DFT code (6 atoms): 9 s on 16 vCPUs (AMD EPYC).", "HSE06 band edges of a bulk crystal in our DFT code (6 atoms): 13 s on 16 vCPUs (AMD EPYC).", "r²SCAN+rVV10 relaxation of a slab in our DFT code, 3 runs (63 to 147 atoms): 135 to 990 s each on 16 vCPUs (Intel Xeon).", "r²SCAN+rVV10 single point of a slab in our DFT code, 3 runs (63 to 147 atoms): 74 to 530 s each on 16 vCPUs (Intel Xeon)."]}